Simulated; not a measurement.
{"formula": "La2NiSb4", "space_group": "P-4m2", "property": "orbital make-up of the electronic states", "method": {"name": "r²SCAN+rVV10, with Löwdin's projections of the states", "program": "our DFT code", "known_error": "In our tests on 61 crystals, our DFT code and VASP agreed within 0.05 eV on a centre and 1 point on a share nine times in ten, but another choice of orbitals often changes a share by 10 to 60% of itself, and typically moves a centre by 0.1 eV, or by 0.3 for an early metal's d and 0.7 for a metal's p."}, "notes": ["Our DFT code projects the states on free atoms' orbitals, made orthogonal by Löwdin's method, and our own script averages over energy, so counts and shares are approximate.", "A shell's centre is the mean energy of the middle 80% of its filled states, over all its element's atoms, and its marks are the means around their 10% and 90% points. Its count includes its share of the bonds, so a formally empty shell has one too.", "Energies are from the Fermi level, and states are counted down to −12 eV, or −17 for La 5d, Sb 5s and Sb 5p. A shell may have gaps between its marks, so its centre is a mean and needn't be a level. Weight in a distant band can pull a mark far out, and the centre too.", "Densities of states are of both spins, and are converged to about 5%, except beside narrow peaks and in dips. Those at the Fermi level are averaged over about 0.1 eV, so beside a steep edge they take in its tail.", "The rest of the states lies in shells that aren't named, such as most elements' outer s, or in no orbital, as between the atoms. Most metals' empty p shells aren't projected on, so their neighbours' counts and shares take in part of that weight.", "The d shell of La is wide enough to take in part of the neighbours' states, so its weight in the filled states and at the Fermi level can be too high.", "The f shell of La is empty in the free atom, so its count is mixed in from other states, and its weight in the filled states and at the Fermi level depends much on the projection.", "These states are calculated without spin–orbit coupling, which would split Sb 5p."], "values": {"filled_shells": {"La 5d": {"electrons_per_atom": 2.2, "centre_eV": -2.39, "lower_mark_eV": null, "upper_mark_eV": -0.4}, "La 4f": {"electrons_per_atom": 0.2, "centre_eV": -1.5, "lower_mark_eV": -4.9, "upper_mark_eV": -0.2}, "Ni 3d": {"electrons_per_atom": 8.9, "centre_eV": -1.89, "lower_mark_eV": -3.1, "upper_mark_eV": -0.7}, "Sb 5s": {"electrons_per_atom": 1.6, "centre_eV": -9.1, "lower_mark_eV": -10.6, "upper_mark_eV": -5.7}, "Sb 5p": {"electrons_per_atom": 3.5, "centre_eV": -2.46, "lower_mark_eV": -5.4, "upper_mark_eV": -0.7}}, "states_at_the_fermi_level_per_eV_per_atom": 0.5, "mean_states_per_eV_per_atom_in_ranges_from_the_fermi_level": {"−1.5 to 0 eV": 0.89, "−0.3 to 0 eV": 0.56, "0 to 0.3 eV": 0.47, "0 to 1.5 eV": 0.35}, "shares_at_the_fermi_level_percent": {"Sb 5p": 43, "La 5d": 25, "Ni 3d": 21, "La 4f": 5, "Sb 5s": 2, "the rest": 4}, "states_at_the_fermi_level_per_eV_per_atom_of_its_element": {"La 5d": 0.44, "La 4f": 0.088, "Ni 3d": 0.73, "Sb 5s": 0.02, "Sb 5p": 0.37}}, "structure": {"cell": {"a": 4.39, "c": 9.921}, "sites": [["La", "2g", 0, 0.5, 0.2361], ["Ni", "1a", 0, 0, 0], ["Sb", "1c", 0.5, 0.5, 0.5], ["Sb", "1d", 0, 0, 0.5], ["Sb", "2g", 0, 0.5, 0.8824]], "relaxed_in": "r²SCAN+rVV10", "starting_structure": "a guess, made by putting other elements into another crystal's structure, and relaxing or resizing it with learned potentials"}, "ground_state": {"method": "r²SCAN+rVV10", "program": "our DFT code", "energy_above_hull_meV_per_atom": 11, "magnetic_order": "none"}, "notes_on_the_results": {"notes": ["Part of La 5d lies far down, among the s bands, which pull its lower mark down to −8.1 eV, so that isn't given as a value.", "Within 1.5 eV of the Fermi level the density of states, per eV and atom and averaged over about 0.1 eV, is highest (1.34) at −1.35 eV. Within 1.5 eV of the Fermi level it is lowest (0.19) at the upper end of that range."]}, "run_times": {"this_property": ["Our DFT code, r²SCAN+rVV10 single point with density of states (7 atoms, 256 k-points, 1,575-point k-mesh for the density of states): 34 s on 16 vCPUs (AMD EPYC)."]}}